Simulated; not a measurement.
{"material": "amorphous Si₆₃Y₃₇ oxide", "family": "silicate, aluminate and oxynitride glasses", "design": {"Al": 0, "Mg": 0, "Sr": 0, "La": 0, "Y": 37, "Sc": 0, "Ta": 0, "Ti": 0, "nitrogen": 0}, "nominal_atomic_percent": {"Si": 22.38, "Y": 13.14, "O": 64.48}, "method": "One small cell of this glass, which a learned potential quenched from the melt. r²SCAN in the DFT code relaxed the atoms without spin, in a cell whose volume the potential had set, and HSE06 was run on the result. A gap lies between a cell's highest filled and lowest empty levels at Γ, so tail and defect states count. The formation energy is from the elements' crystals and O₂ and N₂ molecules, with no correction. The quench is many orders of magnitude faster than any real melt's, and the glass has no hydrogen or pores, so a deposited film may be denser or lighter. This composition may crystallise or unmix when it is really melted.", "check_against_measurements": "None of these values has been checked against measurements.", "atoms_in_the_cell": {"O": 51, "Si": 18, "Y": 10}, "shows_crystalline_order": false, "formation_energy_ev_per_atom": -3.212, "r2scan_gap_ev": 4.719, "hse06_gap_ev": 5.792, "relaxation": {"converged": true, "steps": 9, "energy_change_ev": -0.135, "largest_force_left_ev_per_angstrom": 0.054}, "structure_from_the_learned_potential": {"cubic_cell_side_angstrom": 10.322, "positions_angstrom": {"O": [[0.735, 5.12, 1.41], [6.552, 3.714, 3.702], [9.194, 4.991, 3.485], [9.177, 4.004, 8.141], [1.098, 6.477, 3.427], [6.546, 10.233, 2.796], [3.391, 6.752, 1.631], [1.29, 3.786, 3.637], [8.426, 1.766, 2.28], [4.67, 6.541, 7.207], [5.864, 7.258, 9.498], [7.356, 3.689, 6.082], [8.138, 6.573, 0.535], [1.611, 7.073, 7.415], [3.3, 5.195, 9.746], [8.772, 0.732, 10.32], [5.281, 1.67, 1.505], [3.152, 1.347, 10.261], [7.489, 3.946, 10.267], [10.26, 2.859, 0.525], [3.041, 5.898, 5.43], [2.617, 8.501, 9.528], [4.539, 3.491, 7.506], [2.781, 2.784, 5.714], [3.977, 0.766, 7.155], [0.53, 9.337, 8.343], [7.303, 8.859, 5.358], [7.541, 1.373, 4.702], [0.454, 7.069, 9.842], [1.579, 9.142, 3.297], [8.268, 9.932, 8.135], [3.939, 8.312, 5.259], [9.498, 7.437, 5.095], [9.0, 9.763, 3.615], [6.277, 8.013, 1.66], [5.628, 5.602, 1.013], [2.836, 1.12, 2.597], [4.323, 9.706, 1.239], [1.402, 3.6, 8.436], [0.414, 0.612, 1.778], [5.753, 6.325, 4.784], [7.223, 6.304, 7.413], [10.167, 1.478, 7.783], [0.301, 3.338, 6.017], [5.659, 8.845, 7.581], [6.711, 1.666, 8.623], [6.447, 9.956, 10.227], [9.822, 9.816, 6.03], [1.019, 1.286, 4.372], [3.829, 3.985, 1.548], [5.297, 1.991, 5.427]], "Si": [[6.594, 6.866, 0.581], [6.696, 2.764, 4.96], [0.066, 3.084, 7.619], [8.863, 8.913, 5.045], [1.285, 7.95, 8.753], [9.583, 1.545, 1.109], [5.955, 9.558, 1.436], [1.421, 0.402, 3.058], [6.018, 7.267, 7.88], [3.968, 5.474, 0.9], [7.538, 0.488, 9.301], [1.353, 2.788, 4.905], [0.406, 5.054, 3.041], [4.096, 2.27, 6.544], [3.857, 0.991, 1.362], [4.417, 6.753, 5.523], [7.923, 0.61, 3.326], [9.775, 10.241, 7.587]], "Y": [[9.429, 5.05, 10.155], [4.186, 9.886, 9.033], [2.878, 5.106, 7.56], [1.553, 7.641, 5.142], [7.809, 5.751, 5.072], [1.51, 7.539, 1.506], [2.096, 3.342, 0.279], [6.862, 3.798, 8.213], [6.242, 3.52, 1.629], [5.481, 9.853, 5.644]]}}, "structure_relaxed_by_dft": {"cubic_cell_side_angstrom": 10.322, "positions_angstrom": {"O": [[0.753, 5.145, 1.427], [6.603, 3.734, 3.743], [9.185, 4.972, 3.458], [9.15, 3.956, 8.179], [1.079, 6.466, 3.469], [6.63, 10.194, 2.756], [3.378, 6.797, 1.585], [1.282, 3.783, 3.646], [8.519, 1.733, 2.35], [4.662, 6.57, 7.139], [5.854, 7.283, 9.427], [7.339, 3.644, 6.128], [8.119, 6.584, 0.445], [1.568, 7.092, 7.385], [3.284, 5.22, 9.715], [8.773, 0.782, 0.002], [5.293, 1.711, 1.611], [3.192, 1.372, 0.006], [7.49, 3.91, 10.313], [10.278, 2.865, 0.559], [3.016, 5.921, 5.398], [2.727, 8.496, 9.393], [4.513, 3.49, 7.514], [2.744, 2.789, 5.725], [3.941, 0.784, 7.14], [0.546, 9.35, 8.436], [7.286, 8.883, 5.381], [7.499, 1.339, 4.712], [0.555, 7.061, 9.856], [1.57, 9.14, 3.329], [8.29, 9.915, 8.165], [3.95, 8.327, 5.21], [9.453, 7.398, 5.086], [9.037, 9.746, 3.679], [6.278, 7.976, 1.625], [5.603, 5.616, 0.921], [2.86, 1.09, 2.656], [4.364, 9.73, 1.256], [1.383, 3.622, 8.415], [0.467, 0.587, 1.749], [5.733, 6.321, 4.71], [7.216, 6.349, 7.327], [10.168, 1.463, 7.785], [0.264, 3.326, 6.016], [5.645, 8.882, 7.555], [6.677, 1.612, 8.62], [6.474, 9.944, 10.236], [9.862, 9.715, 6.093], [0.988, 1.285, 4.365], [3.796, 4.035, 1.537], [5.257, 2.016, 5.407]], "Si": [[6.582, 6.867, 0.494], [6.689, 2.75, 4.975], [0.048, 3.072, 7.623], [8.846, 8.881, 5.095], [1.334, 7.952, 8.752], [9.615, 1.542, 1.133], [5.987, 9.524, 1.434], [1.426, 0.393, 3.067], [6.009, 7.292, 7.808], [3.944, 5.512, 0.869], [7.552, 0.478, 9.311], [1.326, 2.786, 4.907], [0.401, 5.047, 3.048], [4.07, 2.287, 6.539], [3.897, 1.003, 1.422], [4.406, 6.76, 5.451], [7.967, 0.583, 3.355], [9.796, 10.213, 7.633]], "Y": [[9.414, 5.017, 10.181], [4.22, 9.938, 9.031], [2.871, 5.161, 7.538], [1.521, 7.671, 5.157], [7.77, 5.711, 5.069], [1.457, 7.496, 1.549], [2.11, 3.351, 0.242], [6.848, 3.754, 8.261], [6.19, 3.589, 1.678], [5.454, 9.882, 5.64]]}}, "run_times": ["a learned potential's quench at 7 K/ps in LAMMPS, 4 melts to a run, 4 runs (397 atoms): 2,724 to 2,764 s each on 4 vCPUs (Intel Xeon).", "a learned potential's quench of 6 small cells in LAMMPS (79 atoms): 197 s on 4 vCPUs (Intel Xeon).", "r²SCAN relaxation, 6 runs (76 to 79 atoms): 26 to 135 s each on 16 vCPUs (AMD EPYC, Intel Xeon).", "r²SCAN single point, 6 runs (76 to 79 atoms): 5 to 14 s each on 16 vCPUs (AMD EPYC, Intel Xeon).", "HSE06 single point, 6 runs (76 to 79 atoms): 13 to 29 s each on 16 vCPUs (AMD EPYC, Intel Xeon)."]}